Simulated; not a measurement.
{"formula": "La3RuTe", "space_group": "Pnma", "property": "orbital make-up of the electronic states", "method": {"name": "r²SCAN+rVV10, with Löwdin's projections of the states", "program": "our DFT code", "known_error": "In our tests on 61 crystals, our DFT code and VASP agreed within 0.05 eV on a centre and 1 point on a share nine times in ten, but another choice of orbitals often changes a share by 10 to 60% of itself, and typically moves a centre by 0.1 eV, or by 0.3 for an early metal's d and 0.7 for a metal's p."}, "notes": ["Our DFT code projects the states on free atoms' orbitals, made orthogonal by Löwdin's method, and our own script averages over energy, so counts and shares are approximate.", "A shell's centre is the mean energy of the middle 80% of its filled states, over all its element's atoms, and its marks are the means around their 10% and 90% points. Its count includes its share of the bonds, so a formally empty shell has one too.", "Energies are from the Fermi level, and states are counted down to −12 eV, or −17 for La 5d, Te 5s and Te 5p. A shell may have gaps between its marks, so its centre is a mean and needn't be a level. Weight in a distant band can pull a mark far out, and the centre too.", "Densities of states are of both spins, and are converged to about 5%, except beside narrow peaks and in dips. Those at the Fermi level are averaged over about 0.1 eV, so beside a steep edge they take in its tail.", "The rest of the states lies in shells that aren't named, such as most elements' outer s, or in no orbital, as between the atoms. Most metals' empty p shells aren't projected on, so their neighbours' counts and shares take in part of that weight.", "The d shell of La is wide enough to take in part of the neighbours' states, so its weight in the filled states and at the Fermi level can be too high.", "The f shell of La is empty in the free atom, so its count is mixed in from other states, and its weight in the filled states and at the Fermi level depends much on the projection.", "These states are calculated without spin–orbit coupling, which would split Te 5p."], "structure": {"cell": {"a": 8.499, "b": 4.636, "c": 15.296}, "sites": [["La", "4c", 0.032, 0.25, 0.1002], ["La", "4c", 0.146, 0.25, 0.5058], ["La", "4c", 0.3015, 0.25, 0.7868], ["Ru", "4c", 0.1802, 0.25, 0.9308], ["Te", "4c", 0.416, 0.25, 0.1792]], "relaxed_in": "r²SCAN+rVV10", "starting_structure": "a guess, made by putting other elements into another crystal's structure, and relaxing or resizing it with learned potentials"}, "values": {"filled_shells": {"La 5d": {"electrons_per_atom": 2.2, "centre_eV": -2.08, "lower_mark_eV": -4.8, "upper_mark_eV": -0.3}, "La 4f": {"electrons_per_atom": 0.2, "centre_eV": -1.93, "lower_mark_eV": -3.4, "upper_mark_eV": -0.3}, "Ru 4d": {"electrons_per_atom": 7.3, "centre_eV": -2.29, "lower_mark_eV": -3.0, "upper_mark_eV": -1.6}, "Te 5s": {"electrons_per_atom": 1.6, "centre_eV": -12.24, "lower_mark_eV": -12.4, "upper_mark_eV": -12.1}, "Te 5p": {"electrons_per_atom": 4.4, "centre_eV": -4.08, "lower_mark_eV": -4.6, "upper_mark_eV": -2.9}}, "states_at_the_fermi_level_per_eV_per_atom": 0.81, "mean_states_per_eV_per_atom_in_ranges_from_the_fermi_level": {"−1.5 to 0 eV": 0.52, "−0.3 to 0 eV": 0.69, "0 to 0.3 eV": 0.96, "0 to 1.5 eV": 1.11}, "shares_at_the_fermi_level_percent": {"La 5d": 71, "La 4f": 7, "Ru 4d": 6, "Te 5p": 2, "the rest": 13}, "states_at_the_fermi_level_per_eV_per_atom_of_its_element": {"La 5d": 0.96, "La 4f": 0.096, "Ru 4d": 0.25, "Te 5s": 0.01, "Te 5p": 0.081}}, "ground_state": {"method": "r²SCAN+rVV10", "program": "our DFT code", "energy_above_hull_meV_per_atom": 10, "magnetic_order": "none"}, "notes_on_the_results": {"notes": ["Within 1.5 eV of the Fermi level the density of states, per eV and atom and averaged over about 0.1 eV, is highest (1.74) at the upper end of that range. Within 1.5 eV of the Fermi level it is lowest (0.20) at −1.15 eV."]}, "run_times": {"this_property": ["Our DFT code, r²SCAN+rVV10 single point with density of states (20 atoms, 120 k-points, 560-point k-mesh for the density of states): 3.5 min on 16 vCPUs (Intel Xeon)."]}}